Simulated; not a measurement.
{"formula": "SrCuCmSe3", "space_group": "Cmcm", "property": "altermagnetism and spin splitting", "method": {"name": "r²SCAN+rVV10", "program": "dft", "known_error": "Its classing of a given order agreed with a second analysis for all 137 antiferromagnets in our tests, so it is as sure as the calculated order and structure."}, "notes": ["The values leave out spin–orbit coupling.", "The remaining notes are on the crystal's structure and ground state.", "Nearly all the compounds of Cm from which the hull is built are copies of like elements' compounds, so a missing competing phase is likelier than usual.", "The gap in r²SCAN+rVV10 is typically 20 to 30% too narrow, by our tests.", "With spin–orbit coupling a gap in r²SCAN+rVV10 is usually too narrow, so it needn't be nearer the real one than the gap without.", "r²SCAN+rVV10 can choose the wrong magnetic order, or give one to a crystal that really has none."], "caution": "The crystal's structure or ground state is in some doubt; see the notes after the results.", "values": {"is_altermagnet": false, "largest_spin_moment_within_a_sphere_μB": 6.71, "best_other_order_less_best_altermagnet_meV_per_magnetic_atom": -1.3}, "structure": {"cell": {"a": 4.108, "b": 13.463, "c": 10.743}, "sites": [["Sr", "4c", 0, 0.2498, 0.25], ["Cu", "4c", 0, 0.5292, 0.25], ["Cm", "4a", 0, 0, 0], ["Se", "4c", 0, 0.9222, 0.25], ["Se", "8f", 0, 0.3585, 0.5711]], "relaxed_in": "r²SCAN+rVV10", "starting_structure": "a guess, made by putting other elements into another crystal's structure, with its cell estimated from like compounds, by learned potentials and a fit to DFT's volumes"}, "ground_state": {"method": "r²SCAN+rVV10", "program": "dft", "energy_above_hull_meV_per_atom": 0, "magnetic_order": "antiferromagnetic"}, "notes_on_the_results": {"notes": ["In the calculated order, spins are opposed in all of the Cm–Cm pairs at 4.11 Å and in all at 5.37 Å. The real crystal's pattern can be another.", "It isn't an altermagnet, since a translation takes one spin's atoms to the other's, which makes the two spins' bands the same at every k-point. Of the orders that were searched, the best altermagnet lies 1.3 meV per Cm higher. That compares the best order of each sort on the structure and k-points of the search's rougher runs, and so leaves out what each gains by relaxing.", "The remaining notes are on the crystal's structure and ground state.", "The ground state's band edges weren't searched for again with spin–orbit coupling, so its gap with that may be too wide."]}}